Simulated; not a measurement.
{"material": "Pna2₁ BeSiN₂(010) on P2₁2₁2₁ Ag₂SiO₃(010)", "family": "junctions of semiconductors and insulators", "design": {"substrate": "Ag2SiO3", "film": "BeSiN2", "fit": 1}, "method": "One abrupt interface between two stoichiometric slabs in vacuum, at 0 K, with the film strained to the substrate. Indices are on the axes of each space group's standard setting. Each crystal was relaxed beforehand in r²SCAN+rVV10 in VASP. The learned potential PET-MAD ranked its faces and endings, and with D3 chose the arrangement, and but for magnetic metals and some other magnets set the film's thinning and inner displacements and each slab's far face, which DFT holds as they are. r²SCAN+rVV10 in our DFT code (PAW, 480 eV, dipole correction) relaxed up to 6 Å on each side of the interface, and the same atoms of each slab alone, for up to three pairs of endings. The values are those of the pair with the highest work of separation less the cost of its two cuts, which is the potential's less what the bare slabs gain in DFT. Band edges are those of the unstrained bulk crystals in HSE06, plus any spin–orbit shift from r²SCAN in VASP, lined up by the atoms' potentials in each slab's middle, and followed to the interface along any field there.", "check_against_measurements": {"summary": "The valence offsets were compared with published measurements on 103 pairs, whatever face was measured, and the conduction offsets on 40, many of them derived from measured gaps. They were 0.91 and 0.93 eV off (root mean square). Half of the valence offsets were within 0.38 eV, but 19 missed by over 1 eV, and the worst by 3.9 eV. Sorted afterwards, those with a face that is said to be made neutral by a partly filled plane, or with a warning of a field, did no better than predicting no change, and those with a gap of over 6 eV were about 1.2 eV off. The work and the dipole are unchecked. About a fifth of the library was added after this comparison: most of its magnets, ordered alloys and semimetals, every crystal of over 24 atoms, and those with Pr, Nd or a noble gas.", "properties": {"valence offset": {"bar": "missed, with a mean error in a change of 0.92 eV, against a bar of 0.35 and 1.76 for predicting no change", "least_change_taken_as_resolved": "0.95 eV"}, "conduction offset": {"bar": "missed, with a mean error in a change of 0.70 eV, against a bar of 0.35 and 1.42 for predicting no change", "least_change_taken_as_resolved": "0.95 eV"}}}, "warnings": ["Nothing tests how far the two crystals would react in time, or whether this interface could be grown. Other faces, endings or oxygen contents can give very different values."], "caution": "Some of these results are doubtful; see the notes after them.", "substrate": {"formula": "Ag2SiO3", "space_group": "P2_12_12_1", "lattice_lengths_A": [4.551, 6.998, 9.953], "face": "(010)", "cells_in_the_ending": 1, "outer_planes_before_relaxing": "AgO, AgSiO at 1.7 Å, O at 2.0 Å, O₂ at 3.0 Å (the cut goes through a plane of Ag₂O, and leaves it partly filled, with AgO)", "on_the_relaxed_bare_face": "each element's outermost atom lies at a depth of 0.0 Å for O, 0.3 Å for Ag and 1.5 Å for Si", "hse06_gap_eV": 2.02, "r2scan_rvv10_gap_without_spin_orbit_coupling_eV": 0.99, "spin_orbit_coupling_included": true, "bare_ionisation_energy_eV": 6.86, "bare_electron_affinity_eV": 4.84}, "film": {"formula": "BeSiN2", "space_group": "Pna2_1", "lattice_lengths_A": [4.969, 5.739, 4.672], "face": "(010)", "cells_in_the_ending": 1, "outer_planes_before_relaxing": "BeSiN₂, BeSiN₂ at 1.5 Å, BeSiN₂ at 2.9 Å", "on_the_relaxed_bare_face": "each element's outermost atom lies at a depth of 0.0 Å for N, 0.2 Å for Be and 0.3 Å for Si", "note": "The lattice lengths are the unstrained crystal's, and the bare levels the strained film's.", "hse06_gap_eV": 6.5, "r2scan_rvv10_gap_without_spin_orbit_coupling_eV": 5.76, "spin_orbit_coupling_included": false, "bare_ionisation_energy_eV": 7.67, "bare_electron_affinity_eV": 1.17}, "fit": "2 cells of BeSiN₂(010) on 1 of Ag₂SiO₃(010), with [001] along [100], in 45.3 Å² and 180 atoms; the film is strained by +0.1% and −2.6% in the plane and +0.5% along its normal", "values": {"valence_offset_eV": -0.83, "conduction_offset_eV": 3.65, "work_of_separation_J_per_m2": 1.62, "shortest_distance_across_A": 1.66, "interface_dipole_eV": -0.02, "alignment": "straddling (type I), with the lower conduction edge in Ag₂SiO₃ and the higher valence edge in Ag₂SiO₃"}, "standard_errors": {}, "definitions": {"valence_offset_eV": "The film's valence edge less the substrate's.", "conduction_offset_eV": "The film's conduction edge less the substrate's.", "work_of_separation_J_per_m2": "The energy to part the interface into two relaxed slabs, with the film still strained.", "shortest_distance_across_A": "The shortest distance between an atom of the substrate and one of the film.", "interface_dipole_eV": "How far joining raises the film's levels against the substrate's, from where a common vacuum level puts them."}, "search": ["the learned potential PET-MAD, with D3's dispersion, relaxed 64 placings of 2 pairs of endings, and has a work of separation of 1.67 J/m² for this one", "Ag₂SiO₃ ends, before relaxing and in one cell of its face, in AgO, AgSiO at 1.7 Å, O at 2.0 Å, O₂ at 3.0 Å (the cut goes through a plane of Ag₂O, and leaves it partly filled, with AgO)", "BeSiN₂ ends, before relaxing and in one cell of its face, in BeSiN₂, BeSiN₂ at 1.5 Å, BeSiN₂ at 2.9 Å"], "other_endings": ["in the same DFT with BeSiN₂ ending in another arrangement of the same planes, which ranks 0.08 J/m² behind: valence offset −0.76 eV, conduction offset +3.72 eV, dipole −0.02 eV and work of separation 1.58 J/m², with a bare ionisation energy of 7.59 eV for BeSiN₂ and Si–O nearest across (its joined cell's furthest atom, of Ag, moved 1.49 Å; less sure, for a rearranged joined cell)"], "bonding": "shortest distance across 1.66 Å (Si–O, the film's atom first); contacts within 1.17 times their covalent radii and 0.7 Å of both atoms' shortest: Si–O 2.2 per nm² at 1.66 Å, N–Ag 4.4 per nm² at 2.25–2.32 Å, Be–Ag 2.2 per nm² at 2.47 Å, Si–Ag 2.2 per nm² at 2.95 Å", "structure": {"cell_A": [[4.551, 0.0, 0.0], [0.0, 9.953, 0.0], [0.0, 0.0, 56.0]], "symbols": "Ag O Ag Si O O O O Si Ag Ag O O Ag Ag Si O O O O Si Ag Ag O O Ag Ag Si O O O O Si Ag Ag O O Ag Ag Si O O O O Si Ag Ag O O Ag Ag Si O O O O Si Ag Ag O O Ag Ag Si O O O O Si Ag Ag O O Ag Ag Si O O O O Si Ag O Ag N Be Si N N Si Be N N Be Si N N Si Be N N Be Si N N Si Be N N Be Si N N Si Be N N Be Si N N Si Be N N Be Si N N Si Be N N Be Si N N Si Be N N Be Si N N Si Be N N Be Si N N Si Be N N Be Si N N Si Be N N Be Si N N Si Be N N Be Si N N Si Be N", "substrate_atoms": 84, "positions_from_the_learned_potential_A": [[1.98, 6.81, 7.15], [0.23, 5.71, 6.82], [0.62, 8.76, 8.6], [4.21, 5.6, 8.31], [3.55, 7.1, 8.64], [3.06, 4.46, 8.52], [0.78, 5.33, 9.5], [1.32, 2.73, 9.65], [1.98, 4.21, 9.73], [2.67, 1.15, 9.86], [2.32, 7.5, 10.35], [4.14, 9.67, 10.36], [2.63, 4.5, 11.18], [4.45, 2.78, 11.4], [4.12, 5.96, 11.77], [0.22, 9.34, 11.8], [0.86, 7.84, 11.9], [1.37, 0.5, 12.15], [3.65, 9.44, 13.0], [3.2, 2.1, 13.25], [2.51, 0.63, 13.34], [1.83, 3.81, 13.39], [2.18, 7.18, 13.66], [0.41, 5.34, 13.86], [1.86, 0.36, 14.78], [0.1, 2.2, 14.98], [0.45, 8.78, 15.25], [4.32, 5.61, 15.3], [3.62, 7.08, 15.39], [3.18, 4.46, 15.64], [0.9, 5.49, 16.5], [1.35, 2.88, 16.75], [2.04, 4.35, 16.84], [2.72, 1.17, 16.89], [2.37, 7.75, 17.16], [4.14, 9.59, 17.36], [2.69, 4.61, 18.28], [4.45, 2.77, 18.48], [4.1, 6.15, 18.75], [0.23, 9.32, 18.8], [0.93, 7.85, 18.89], [1.38, 0.51, 19.14], [3.65, 9.44, 20.0], [3.2, 2.1, 20.25], [2.51, 0.63, 20.33], [1.83, 3.81, 20.39], [2.18, 7.18, 20.65], [0.41, 5.34, 20.86], [1.86, 0.36, 21.78], [0.1, 2.2, 21.98], [0.45, 8.78, 22.25], [4.32, 5.61, 22.3], [3.62, 7.08, 22.39], [3.18, 4.46, 22.64], [0.9, 5.49, 23.5], [1.35, 2.88, 23.75], [2.04, 4.35, 23.83], [2.72, 1.17, 23.89], [2.37, 7.75, 24.15], [4.14, 9.59, 24.36], [2.69, 4.61, 25.28], [4.45, 2.77, 25.48], [4.1, 6.15, 25.75], [0.23, 9.32, 25.8], [0.93, 7.85, 25.89], [1.34, 0.52, 26.22], [3.63, 9.42, 26.98], [3.15, 2.08, 27.25], [2.51, 0.59, 27.37], [1.81, 3.88, 27.33], [2.24, 7.21, 27.7], [0.51, 5.53, 27.85], [1.94, 0.28, 28.86], [0.02, 2.35, 28.85], [0.46, 8.81, 29.32], [4.38, 5.77, 29.29], [3.68, 7.21, 29.46], [3.18, 4.63, 29.41], [0.92, 5.51, 30.49], [1.43, 2.89, 30.38], [2.07, 4.36, 30.59], [2.52, 0.69, 30.93], [2.96, 4.28, 31.92], [4.46, 2.43, 31.87], [2.9, 8.98, 49.18], [1.35, 8.81, 48.95], [3.58, 7.53, 48.92], [0.66, 7.3, 49.11], [2.95, 1.48, 47.75], [1.22, 1.44, 47.74], [3.51, 9.79, 47.8], [0.69, 9.76, 47.7], [0.7, 7.26, 46.29], [3.52, 7.27, 46.23], [1.23, 8.91, 46.27], [2.96, 8.95, 46.26], [0.68, 9.73, 44.85], [3.5, 9.77, 44.84], [1.24, 1.47, 44.84], [2.97, 1.46, 44.82], [2.97, 8.92, 43.42], [1.24, 8.93, 43.4], [3.5, 7.28, 43.4], [0.68, 7.24, 43.38], [2.96, 1.49, 41.97], [1.23, 1.44, 41.95], [3.51, 9.75, 41.96], [0.69, 9.76, 41.94], [0.69, 7.27, 40.53], [3.51, 7.26, 40.52], [1.23, 8.91, 40.52], [2.96, 8.95, 40.5], [0.68, 9.73, 39.09], [3.5, 9.77, 39.07], [1.24, 1.47, 39.07], [2.97, 1.46, 39.05], [2.97, 8.92, 37.66], [1.24, 8.92, 37.65], [3.5, 7.28, 37.64], [0.68, 7.25, 37.64], [2.96, 1.5, 36.19], [1.23, 1.45, 36.2], [3.52, 9.76, 36.25], [0.7, 9.76, 36.19], [0.67, 7.27, 34.82], [3.5, 7.24, 34.71], [1.23, 8.87, 34.78], [2.95, 8.96, 34.77], [0.69, 9.73, 33.38], [3.6, 9.88, 33.52], [1.34, 1.32, 33.51], [2.92, 1.39, 33.11], [2.9, 4.0, 49.18], [1.35, 3.83, 48.95], [3.58, 2.55, 48.92], [0.66, 2.32, 49.11], [2.95, 6.45, 47.75], [1.22, 6.42, 47.74], [3.51, 4.81, 47.8], [0.69, 4.78, 47.7], [0.7, 2.29, 46.29], [3.52, 2.29, 46.23], [1.23, 3.93, 46.27], [2.96, 3.97, 46.26], [0.68, 4.76, 44.85], [3.5, 4.79, 44.84], [1.24, 6.44, 44.84], [2.97, 6.43, 44.82], [2.97, 3.95, 43.42], [1.24, 3.95, 43.4], [3.5, 2.31, 43.4], [0.68, 2.26, 43.38], [2.96, 6.46, 41.97], [1.23, 6.42, 41.95], [3.51, 4.77, 41.96], [0.69, 4.78, 41.94], [0.69, 2.29, 40.53], [3.51, 2.29, 40.52], [1.23, 3.93, 40.52], [2.96, 3.98, 40.5], [0.68, 4.75, 39.09], [3.5, 4.79, 39.07], [1.24, 6.44, 39.07], [2.97, 6.43, 39.05], [2.97, 3.94, 37.66], [1.24, 3.96, 37.63], [3.5, 2.31, 37.64], [0.68, 2.27, 37.62], [2.95, 6.45, 36.24], [1.23, 6.41, 36.22], [3.51, 4.78, 36.19], [0.69, 4.76, 36.2], [0.69, 2.28, 34.75], [3.52, 2.39, 34.76], [1.21, 3.97, 34.72], [2.94, 3.97, 34.69], [0.62, 4.83, 33.4], [3.48, 5.0, 33.31], [1.34, 6.32, 33.55], [2.88, 6.54, 33.39]], "relaxed_positions_A": [[1.98, 6.81, 7.15], [0.23, 5.71, 6.82], [0.62, 8.76, 8.6], [4.21, 5.6, 8.31], [3.55, 7.1, 8.64], [3.06, 4.46, 8.52], [0.78, 5.33, 9.5], [1.32, 2.73, 9.65], [1.98, 4.21, 9.73], [2.67, 1.15, 9.86], [2.32, 7.5, 10.35], [4.14, 9.67, 10.36], [2.63, 4.5, 11.18], [4.45, 2.78, 11.4], [4.12, 5.96, 11.77], [0.22, 9.34, 11.8], [0.86, 7.84, 11.9], [1.37, 0.5, 12.15], [3.65, 9.44, 13.0], [3.2, 2.1, 13.25], [2.51, 0.63, 13.34], [1.83, 3.81, 13.39], [2.18, 7.18, 13.66], [0.41, 5.34, 13.86], [1.86, 0.36, 14.78], [0.1, 2.2, 14.98], [0.45, 8.78, 15.25], [4.32, 5.61, 15.3], [3.62, 7.08, 15.39], [3.18, 4.46, 15.64], [0.9, 5.49, 16.5], [1.35, 2.88, 16.75], [2.04, 4.35, 16.84], [2.72, 1.17, 16.89], [2.37, 7.75, 17.16], [4.14, 9.59, 17.36], [2.69, 4.61, 18.28], [4.45, 2.77, 18.48], [4.1, 6.15, 18.75], [0.23, 9.32, 18.8], [0.93, 7.85, 18.89], [1.38, 0.51, 19.14], [3.65, 9.44, 20.0], [3.2, 2.1, 20.25], [2.51, 0.63, 20.33], [1.83, 3.81, 20.39], [2.18, 7.18, 20.65], [0.41, 5.34, 20.86], [1.86, 0.36, 21.78], [0.1, 2.2, 21.98], [0.45, 8.78, 22.25], [4.32, 5.61, 22.3], [3.62, 7.08, 22.39], [3.18, 4.46, 22.64], [0.9, 5.49, 23.5], [1.35, 2.88, 23.75], [2.04, 4.35, 23.83], [2.72, 1.17, 23.89], [2.37, 7.75, 24.15], [4.14, 9.59, 24.36], [2.69, 4.61, 25.28], [4.45, 2.77, 25.48], [4.1, 6.15, 25.75], [0.23, 9.32, 25.8], [0.93, 7.85, 25.89], [1.34, 0.52, 26.21], [3.63, 9.43, 26.98], [3.16, 2.08, 27.25], [2.51, 0.6, 27.36], [1.81, 3.88, 27.32], [2.23, 7.22, 27.71], [0.52, 5.53, 27.83], [1.93, 0.3, 28.84], [0.02, 2.33, 28.85], [0.44, 8.83, 29.31], [4.38, 5.77, 29.27], [3.69, 7.21, 29.44], [3.19, 4.62, 29.4], [0.93, 5.51, 30.47], [1.43, 2.88, 30.38], [2.08, 4.36, 30.58], [2.53, 0.71, 30.89], [2.97, 4.28, 31.92], [4.45, 2.44, 31.83], [2.9, 8.97, 49.21], [1.35, 8.8, 48.98], [3.59, 7.52, 48.95], [0.67, 7.29, 49.14], [2.95, 1.47, 47.78], [1.23, 1.44, 47.77], [3.51, 9.78, 47.83], [0.69, 9.75, 47.73], [0.7, 7.26, 46.32], [3.52, 7.26, 46.26], [1.23, 8.91, 46.3], [2.96, 8.94, 46.29], [0.68, 9.73, 44.88], [3.51, 9.77, 44.87], [1.24, 1.46, 44.87], [2.97, 1.45, 44.85], [2.97, 8.92, 43.45], [1.24, 8.92, 43.43], [3.51, 7.28, 43.43], [0.69, 7.23, 43.41], [2.96, 1.48, 42.0], [1.23, 1.44, 41.98], [3.52, 9.75, 41.99], [0.7, 9.75, 41.97], [0.7, 7.26, 40.56], [3.52, 7.26, 40.54], [1.23, 8.9, 40.55], [2.96, 8.95, 40.53], [0.69, 9.72, 39.12], [3.51, 9.77, 39.1], [1.24, 1.46, 39.1], [2.97, 1.45, 39.08], [2.97, 8.92, 37.68], [1.24, 8.92, 37.67], [3.51, 7.27, 37.66], [0.69, 7.24, 37.66], [2.97, 1.5, 36.21], [1.23, 1.45, 36.22], [3.53, 9.76, 36.26], [0.7, 9.75, 36.21], [0.67, 7.26, 34.84], [3.5, 7.24, 34.73], [1.23, 8.87, 34.8], [2.95, 8.96, 34.79], [0.69, 9.72, 33.4], [3.6, 9.85, 33.52], [1.33, 1.31, 33.49], [2.92, 1.36, 33.08], [2.9, 4.0, 49.21], [1.35, 3.82, 48.98], [3.59, 2.55, 48.95], [0.67, 2.31, 49.14], [2.95, 6.45, 47.78], [1.23, 6.41, 47.77], [3.51, 4.81, 47.83], [0.69, 4.78, 47.73], [0.7, 2.28, 46.32], [3.52, 2.29, 46.26], [1.23, 3.93, 46.3], [2.96, 3.97, 46.29], [0.68, 4.75, 44.88], [3.51, 4.79, 44.87], [1.24, 6.44, 44.87], [2.97, 6.43, 44.85], [2.97, 3.94, 43.45], [1.24, 3.95, 43.43], [3.51, 2.3, 43.43], [0.69, 2.26, 43.41], [2.96, 6.46, 42.0], [1.23, 6.41, 41.98], [3.52, 4.77, 41.99], [0.7, 4.77, 41.97], [0.7, 2.29, 40.56], [3.52, 2.28, 40.54], [1.23, 3.93, 40.55], [2.96, 3.97, 40.53], [0.69, 4.75, 39.12], [3.51, 4.79, 39.1], [1.24, 6.44, 39.1], [2.97, 6.43, 39.08], [2.97, 3.94, 37.68], [1.24, 3.95, 37.65], [3.51, 2.31, 37.66], [0.69, 2.26, 37.64], [2.96, 6.45, 36.26], [1.23, 6.4, 36.24], [3.51, 4.77, 36.19], [0.7, 4.75, 36.21], [0.7, 2.28, 34.76], [3.54, 2.39, 34.79], [1.22, 3.96, 34.72], [2.95, 3.96, 34.69], [0.63, 4.83, 33.4], [3.49, 5.0, 33.31], [1.34, 6.34, 33.54], [2.9, 6.54, 33.4]], "largest_force_eV_per_A": 0.018}, "notes_on_the_results": {"warnings": ["Ag₂SiO₃'s bare levels, and so the dipole, are those of its partly filled plane, and may be far from a real surface's. So may the line-up, where the crystals hardly bond."]}, "run_times": ["structure search with the learned potential PET-MAD and D3 (180 atoms): 511 s on 16 vCPUs (AMD EPYC).", "r²SCAN+rVV10 potentials and edges of a bulk crystal in our DFT code, 2 runs (16 to 24 atoms): 6 to 16 s each on 16 vCPUs (AMD EPYC).", "HSE06 band edges of a bulk crystal in our DFT code (24 atoms): 9 s on 60 vCPUs (AMD EPYC).", "HSE06 band edges of a bulk crystal in our DFT code (16 atoms): 7 s on 16 vCPUs (AMD EPYC).", "r²SCAN+rVV10 relaxation of a slab in our DFT code, 5 runs (84 to 180 atoms): 75 to 563 s each on 16 vCPUs (Intel Xeon).", "r²SCAN+rVV10 single point of a slab in our DFT code, 5 runs (84 to 180 atoms): 43 to 359 s each on 16 vCPUs (Intel Xeon)."]}